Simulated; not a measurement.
{"series": "Adsorption of SiHx on TiN(111), with a full layer of NH in the places of the next N", "what_changes": "the number of H", "about": "These values are gathered from the members' own records, and the series may have further members that aren't given here. A pair of members is compared in the methods that have both. The methods disagree on it if two put it in opposite orders, each by more than any stated margin, and it's otherwise too close to tell if one is within that margin. Signs are counted likewise. A percentage is null where the mean size is within the margin. Agreement between methods doesn't show that they're right.", "quantities": [{"quantity": "adsorption energy, in eV", "methods_and_checks": ["Plane-wave PAW DFT, with one adsorbate in a periodic slab's cell. A learned potential proposed the poses, r²SCAN+rVV10 relaxed the best, and the other functionals took its lowest structure, which they relaxed again on metals and left as it was elsewhere, so another form may be lower in them. Each value is for the lowest structure found in which the adsorbate stays whole, counted from the clean slab and the free adsorbate, and is negative for binding. A member that reacted in every start, or in effect in its lowest structure, is missing. Reactions weren't searched for and no barrier was calculated, so a member with no remark on a lower product may be only metastable too. Members can also differ in their cell, as each one's coverage shows, and unlike surfaces in their slab's thickness and in how fully they're ended."], "members": [{"member": "SiH2", "note": "1.1 per nm²; Si bonded to the surface's N at 1.74 Å; its class is unchecked against measurements", "r²SCAN+rVV10": -3.15, "rev-vdW-DF2": -2.97, "vdW-DF2": -2.08, "RPBE": -2.32}, {"member": "SiH3", "note": "1.1 per nm²; Si bonded to the surface's N at 1.74 Å; its class is unchecked against measurements", "r²SCAN+rVV10": -1.81, "rev-vdW-DF2": -1.86, "vdW-DF2": -1.44, "RPBE": -1.19}, {"member": "SiH4", "note": "1.1 per nm²; no bond to the surface; its class is unchecked against measurements", "r²SCAN+rVV10": -0.21, "rev-vdW-DF2": -0.2, "vdW-DF2": -0.21}], "agreement": {"margin": 0.05, "all methods": {"on_each_member's_sign": {"agree": 3, "disagree": 0}, "on_each_pair's_order": {"agree": 3, "disagree": 0}}, "rev-vdW-DF2 against r²SCAN+rVV10": {"on_each_member's_sign": {"agree": 3, "disagree": 0}, "on_each_pair's_order": {"agree": 3, "disagree": 0}, "mean_difference": 0.0467, "mean_absolute_difference_as_percent_of_the_mean_size": 4.6, "mean_absolute_difference_in_changes_between_members_as_percent_of_their_mean_size": 7.8}, "vdW-DF2 against r²SCAN+rVV10": {"on_each_member's_sign": {"agree": 3, "disagree": 0}, "on_each_pair's_order": {"agree": 3, "disagree": 0}, "mean_difference": 0.48, "mean_absolute_difference_as_percent_of_the_mean_size": 27.9, "mean_absolute_difference_in_changes_between_members_as_percent_of_their_mean_size": 36.4}, "RPBE against r²SCAN+rVV10": {"on_each_member's_sign": {"agree": 2, "disagree": 0}, "on_each_pair's_order": {"agree": 1, "disagree": 0}, "mean_difference": 0.725, "mean_absolute_difference_as_percent_of_the_mean_size": 29.2, "mean_absolute_difference_in_changes_between_members_as_percent_of_their_mean_size": 15.7}}}]}